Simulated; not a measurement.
{"material": "amorphous Si₄₁Al₃₄Sc₂₅ oxide", "family": "silicate, aluminate and oxynitride glasses", "design": {"Al": 34, "Mg": 0, "Sr": 0, "La": 0, "Y": 0, "Sc": 25, "Ta": 0, "Ti": 0, "nitrogen": 0}, "nominal_atomic_percent": {"Si": 15.16, "Al": 12.57, "Sc": 9.24, "O": 63.03}, "method": "One small cell of this glass, which a learned potential quenched from the melt. r²SCAN in the DFT code relaxed the atoms without spin, in a cell whose volume the potential had set, and HSE06 was run on the result. A gap lies between a cell's highest filled and lowest empty levels at Γ, so tail and defect states count. The formation energy is from the elements' crystals and O₂ and N₂ molecules, with no correction. The quench is many orders of magnitude faster than any real melt's, and the glass has no hydrogen or pores, so a deposited film may be denser or lighter. This composition may crystallise or unmix when it is really melted.", "check_against_measurements": "None of these values has been checked against measurements.", "atoms_in_the_cell": {"Al": 10, "O": 51, "Sc": 8, "Si": 12}, "shows_crystalline_order": false, "formation_energy_ev_per_atom": -3.172, "r2scan_gap_ev": 4.639, "hse06_gap_ev": 5.847, "relaxation": {"converged": true, "steps": 8, "energy_change_ev": -0.11, "largest_force_left_ev_per_angstrom": 0.016}, "structure_from_the_learned_potential": {"cubic_cell_side_angstrom": 10.174, "positions_angstrom": {"Al": [[0.618, 9.787, 8.775], [7.418, 3.534, 9.399], [8.209, 0.698, 0.272], [5.668, 1.499, 2.605], [5.639, 1.243, 5.616], [2.311, 4.611, 9.295], [9.918, 2.481, 8.484], [0.639, 9.153, 1.286], [7.749, 9.944, 3.528], [1.776, 7.484, 3.874]], "O": [[4.11, 7.439, 6.67], [2.777, 6.231, 4.536], [4.938, 7.559, 1.506], [1.699, 8.877, 9.961], [8.662, 2.311, 9.795], [4.588, 8.213, 9.173], [5.934, 2.958, 5.824], [9.366, 9.537, 7.551], [9.993, 5.978, 6.852], [9.645, 9.921, 0.081], [6.944, 0.047, 9.321], [5.008, 5.25, 5.506], [1.663, 5.818, 0.484], [0.152, 7.391, 4.707], [9.518, 6.2, 9.542], [0.201, 4.786, 4.412], [2.644, 3.21, 0.313], [7.061, 8.45, 2.864], [1.701, 9.53, 7.298], [0.624, 4.12, 8.592], [5.636, 5.78, 8.125], [10.026, 7.562, 1.556], [6.767, 0.559, 6.941], [9.791, 4.923, 1.796], [9.344, 10.135, 2.78], [4.303, 4.647, 1.633], [2.168, 8.262, 2.327], [6.522, 0.931, 4.099], [1.003, 0.841, 4.544], [4.491, 0.896, 7.469], [6.284, 3.301, 2.815], [4.107, 0.575, 5.028], [1.078, 1.387, 8.812], [9.899, 2.587, 2.933], [6.32, 5.806, 2.834], [1.421, 0.591, 2.004], [8.573, 9.962, 5.232], [8.058, 5.705, 5.077], [4.694, 0.864, 9.855], [5.02, 7.596, 4.252], [1.962, 3.942, 2.744], [3.92, 2.194, 2.547], [6.759, 4.477, 0.483], [3.162, 6.149, 8.845], [6.141, 2.627, 8.591], [8.306, 4.337, 8.142], [7.038, 0.769, 1.598], [9.118, 1.865, 7.032], [4.703, 10.095, 2.291], [2.334, 8.851, 4.843], [3.278, 3.567, 8.097]], "Sc": [[5.061, 4.043, 7.314], [2.996, 7.498, 0.471], [0.451, 9.364, 5.672], [3.451, 9.495, 6.455], [5.573, 9.432, 0.656], [6.643, 4.421, 4.619], [3.056, 1.767, 8.986], [3.045, 0.095, 3.325]], "Si": [[0.306, 1.082, 3.114], [4.494, 6.887, 8.238], [5.922, 4.554, 1.818], [8.412, 0.438, 6.743], [3.193, 3.442, 1.84], [5.844, 7.413, 2.851], [4.177, 6.581, 5.208], [0.09, 6.168, 0.83], [9.624, 5.972, 5.246], [9.607, 5.261, 8.237], [5.809, 0.991, 8.534], [0.371, 4.081, 2.97]]}}, "structure_relaxed_by_dft": {"cubic_cell_side_angstrom": 10.174, "positions_angstrom": {"Al": [[0.626, 9.8, 8.792], [7.42, 3.537, 9.402], [8.199, 0.721, 0.263], [5.665, 1.49, 2.599], [5.626, 1.239, 5.614], [2.303, 4.63, 9.303], [9.91, 2.495, 8.46], [0.641, 9.155, 1.284], [7.751, 9.883, 3.655], [1.802, 7.48, 3.886]], "O": [[4.111, 7.402, 6.648], [2.786, 6.212, 4.523], [4.972, 7.584, 1.473], [1.705, 8.886, 9.977], [8.677, 2.326, 9.79], [4.58, 8.2, 9.131], [5.977, 2.95, 5.795], [9.42, 9.553, 7.565], [9.99, 6.013, 6.867], [9.641, 9.925, 0.092], [6.953, 0.06, 9.283], [5.008, 5.214, 5.487], [1.661, 5.835, 0.508], [0.169, 7.382, 4.701], [9.519, 6.211, 9.564], [0.232, 4.778, 4.449], [2.64, 3.233, 0.311], [7.07, 8.451, 2.887], [1.747, 9.53, 7.328], [0.622, 4.141, 8.586], [5.573, 5.718, 8.112], [10.022, 7.578, 1.574], [6.764, 0.54, 6.923], [9.809, 4.949, 1.842], [9.229, 0.051, 2.77], [4.326, 4.64, 1.618], [2.188, 8.252, 2.339], [6.526, 0.912, 4.093], [0.946, 0.787, 4.561], [4.505, 0.974, 7.408], [6.288, 3.308, 2.83], [4.117, 0.53, 5.006], [1.076, 1.403, 8.802], [9.915, 2.605, 2.98], [6.334, 5.814, 2.824], [1.367, 0.56, 2.042], [8.582, 9.889, 5.287], [8.078, 5.695, 5.075], [4.661, 0.84, 9.785], [5.02, 7.577, 4.23], [1.981, 3.955, 2.747], [3.926, 2.194, 2.525], [6.773, 4.492, 0.487], [3.12, 6.181, 8.853], [6.138, 2.633, 8.589], [8.309, 4.348, 8.139], [6.936, 0.843, 1.485], [9.08, 1.859, 7.038], [4.697, 10.081, 2.285], [2.352, 8.84, 4.871], [3.276, 3.586, 8.097]], "Sc": [[5.049, 3.992, 7.276], [3.001, 7.495, 0.452], [0.485, 9.342, 5.721], [3.483, 9.466, 6.466], [5.572, 9.479, 0.635], [6.655, 4.421, 4.604], [3.044, 1.798, 8.984], [3.037, 0.059, 3.331]], "Si": [[0.253, 1.074, 3.138], [4.472, 6.861, 8.226], [5.941, 4.554, 1.823], [8.415, 0.413, 6.771], [3.207, 3.454, 1.836], [5.848, 7.421, 2.832], [4.19, 6.558, 5.184], [0.087, 6.186, 0.86], [9.64, 5.975, 5.253], [9.602, 5.278, 8.251], [5.812, 0.993, 8.495], [0.395, 4.086, 2.997]]}}, "run_times": ["a learned potential's quench at 7 K/ps in LAMMPS, 4 melts to a run, 4 runs (403 atoms): 3,158 to 3,346 s each on 4 vCPUs (Intel Xeon).", "a learned potential's quench of 6 small cells in LAMMPS (81 atoms): 206 s on 4 vCPUs (AMD EPYC).", "r²SCAN relaxation, 6 runs (79 to 81 atoms): 28 to 59 s each on 16 vCPUs (AMD EPYC, Intel Xeon).", "r²SCAN single point, 6 runs (79 to 81 atoms): 5 to 16 s each on 16 vCPUs (AMD EPYC, Intel Xeon).", "HSE06 single point, 6 runs (79 to 81 atoms): 12 to 39 s each on 16 vCPUs (AMD EPYC, Intel Xeon)."]}